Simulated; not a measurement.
{"subject": "Diffusion of the Cu vacancy along the coincidence interface of Al-terminated θ-CuAl2(001) with TiN(001)", "series": ["Vacancies, alone or with a guest, diffusing along the coincidence interface of Al-terminated θ-CuAl2(001) with TiN(001), in which the moving element changes", "Diffusion of the Cu vacancy along interfaces of CuAl2 (θ phase), in which the liner or cap changes"], "method": "Plane-wave PAW r²SCAN, at a cutoff of 510 eV, with no spin–orbit coupling, zero-point energy, tunnelling or entropy. The periodic cell has 136 sites and one defect, 8.5 Å from its images. Its size is fixed, as are the atoms at its second interface, 15.1 Å away through the CuAl2 and 8.5 Å on the other side. The perfect crystal's cell has 96 sites, and meshes that are about as dense. A learned potential proposed the defect's forms and the hops between them, some of several atoms at once, from 4.5 Å into the CuAl2, where heights are negative, to 1.0 Å beyond the interface. An optimiser of ours then relaxed on r²SCAN's forces the forms that might be lowest, and the forms and saddles of the lowest routes, aiming at 0.03 eV/Å, on 5 k-points and with a Gaussian smearing of 0.25 eV. Those runs had no spin. Each relaxed hop was traced from end to end, in steps that move no atom by more than about 1 Å, so a short one may have no points but its ends and its top. No frequencies were calculated. Each energy is a single point on 35 k-points, with a search for lower electronic states, extrapolated from a smearing of 0.15 eV. There the program solves a few k-points and interpolates to the rest, and the search's trials take a coarser mesh. The other methods are such single points on r²SCAN's deciding structures, on 35 k-points, scaled to their own volume of CuAl2: PBEsol (480 eV, lengths × 1.0011) and RPBE (480 eV, lengths × 1.0199). Lengths, charges and moments are r²SCAN's. A route is a chain of hops that carries the defect on without end, at least partly along the named direction, and its migration barrier is its highest point over that defect's lowest form. Either element could hop into the vacancy, making antisites near it (up to three in the search's starts), so the defect is any such group that lacks one Cu atom, and it travels whole. Routes that need a second vacancy are left out. The clean interface has the crystal's composition, and a strongly bound defect may mean that a real one doesn't. Each migration barrier counts from the lowest state in its own cell, so where the interface binds the mover it can have a higher one than the crystal and still carry more.", "known_errors": "In random cases without a gap, a second search, twice as hard and on another potential, changed the easiest direction's value by 0.03 eV on average (2% of the mean value), and by over 0.1 eV in 4 of 32, and the other direction's by 0.02 eV on average (1% of the mean value), and by over 0.1 eV in 3 of 32. In tests, mostly of metals' grain boundaries, a new search in a cell of about twice the area changed the easiest direction's value by 0.15 eV on average (8% of the mean value), and by over 0.1 eV in 7 of 12, and the other direction's by 0.13 eV on average (6% of the mean value), and by over 0.1 eV in 3 of 11. One ordered boundary or interface at 0 K isn't a real one, which is more disordered and has many routes. ", "lab_check": "This sort missed its lab check, of activation energies along wires' interfaces. Differences between liners or caps were off by 0.39 eV, or 128% of their measured size. Real liners and caps are often amorphous, and ours are crystals.", "clean_interface": {"method": "r²SCAN", "surface_cells_of_wire_and_partner": [1, 4], "angle_between_their_shortest_lattice_vectors_deg": 0.0, "wire_strain_percent": 0, "partner_principal_strains_percent": [0.3, 0.3], "wire_thickness_A": 15.1, "partner_thickness_A": 8.5, "wire_atoms_in_a_full_layer": 12, "wire_atoms_added_at_the_interface": 0, "wires_outer_layers": [{"atoms": 8, "spacing_from_the_partners_first_layer_A": 2.02}, {"atoms": 4, "spacing_from_the_partners_first_layer_A": 3.23}], "pairs_across_the_interface": {"Al-N": {"shortest_A": 1.96, "within_2.3_A": {"pairs_per_nm2": 11.1, "mean_A": 1.96}}, "Al-Ti": {"shortest_A": 2.92, "within_3.37_A": {"pairs_per_nm2": 44.4, "mean_A": 2.97}}, "Cu-N": {"shortest_A": 3.82}, "Cu-Ti": {"shortest_A": 3.28, "within_3.5_A": {"pairs_per_nm2": 5.6, "mean_A": 3.28}}}, "work_of_separation_J_m2": 1.68, "work_of_adhesion_against_a_perfect_face_J_m2": 1.68, "work_of_parting_one_layer_within_the_wire_J_m2": 2.53, "found_by": "learned potentials' searches over translations and the number of the wire's formula units, with the lowest forms relaxed in r²SCAN. The orientation and termination were chosen, and the interface was kept sharp."}, "in_the_perfect_crystal": [{"defect": "the Cu vacancy", "searched": {"PET-MAD": {"starts": 156, "forms": 106, "paths": 34}, "r²SCAN": {"forms": 8, "paths": 1}}, "forms": [{"form": "A", "emptiest_Cu_site_before_it_was_emptied": {"neighbours_A": {"Cu": [2.4, 2.4], "Al": [2.56, 2.56, 2.56, 2.56, 2.56, 2.56, 2.56, 2.56]}, "next_atom_beyond_those_A": 4.24, "Voronoi_volume_A3": 12.1}, "nearest_atom_to_that_site_now_A": 2.33, "over_the_lowest_form_eV": {"r²SCAN": 0.0}}, {"form": "B", "antisites": ["Al on Cu, 2.6 Å from the empty site"], "element_of_the_empty_site": "Al", "emptiest_Al_site_before_it_was_emptied": {"neighbours_A": {"Cu": [2.56, 2.56, 2.56, 2.56], "Al": [2.7, 2.85, 2.85, 3.07, 3.07, 3.07, 3.07, 3.19, 3.19, 3.19, 3.19]}, "next_atom_beyond_those_A": 4.24, "Voronoi_volume_A3": 15.6}, "nearest_atom_to_that_site_now_A": 2.33, "over_the_lowest_form_eV": {"r²SCAN": 0.74}}, {"form": "C", "antisites": ["Al on Cu, 4.2 Å from the empty site"], "element_of_the_empty_site": "Al", "emptiest_Al_site_before_it_was_emptied": {"neighbours_A": {"Cu": [2.56, 2.56, 2.56, 2.56], "Al": [2.7, 2.85, 2.85, 3.07, 3.07, 3.07, 3.07, 3.19, 3.19, 3.19, 3.19]}, "next_atom_beyond_those_A": 4.24, "Voronoi_volume_A3": 15.6}, "nearest_atom_to_that_site_now_A": 2.5, "over_the_lowest_form_eV": {"r²SCAN": 1.03}}, {"form": "D", "antisites": ["Al on Cu, 2.6 Å from the empty site", "Al on Cu, 2.6 Å from the empty site", "Cu on Al, 2.9 Å from the empty site"], "element_of_the_empty_site": "Al", "emptiest_Al_site_before_it_was_emptied": {"neighbours_A": {"Cu": [2.56, 2.56, 2.56, 2.56], "Al": [2.7, 2.85, 2.85, 3.07, 3.07, 3.07, 3.07, 3.19, 3.19, 3.19, 3.19]}, "next_atom_beyond_those_A": 4.24, "Voronoi_volume_A3": 15.6}, "nearest_atom_to_that_site_now_A": 2.0, "over_the_lowest_form_eV": {"r²SCAN": 1.03}}, {"form": "E", "antisites": ["Al on Cu, 4.2 Å from the empty site", "Cu on Al, 2.6 Å from the empty site"], "element_of_the_empty_site": "Cu", "emptiest_Cu_site_before_it_was_emptied": {"neighbours_A": {"Cu": [2.4, 2.4], "Al": [2.56, 2.56, 2.56, 2.56, 2.56, 2.56, 2.56, 2.56]}, "next_atom_beyond_those_A": 4.24, "Voronoi_volume_A3": 12.1}, "nearest_atom_to_that_site_now_A": 2.33, "over_the_lowest_form_eV": {"r²SCAN": 1.11}}, {"form": "F", "antisites": ["Al on Cu, 4.2 Å from the empty site", "Cu on Al, 4.2 Å from the empty site"], "element_of_the_empty_site": "Cu", "emptiest_Cu_site_before_it_was_emptied": {"neighbours_A": {"Cu": [2.4, 2.4], "Al": [2.56, 2.56, 2.56, 2.56, 2.56, 2.56, 2.56, 2.56]}, "next_atom_beyond_those_A": 4.24, "Voronoi_volume_A3": 12.1}, "nearest_atom_to_that_site_now_A": 2.33, "over_the_lowest_form_eV": {"r²SCAN": 1.13}}], "main_hops": [{"hop": 1, "between_forms": ["A", "A"], "atoms_that_move_A": [["Cu", 2.26]], "Cu_at_the_top": {"neighbours_A": {"Al": [2.42, 2.42, 2.42, 2.42]}, "next_atom_beyond_those_A": 3.14, "Voronoi_volume_A3": 15.7, "Bader_charge_e": -1.63}, "top_over_its_two_ends_eV": {"r²SCAN": [0.84, 0.84]}, "top_over_the_lowest_form_eV": {"r²SCAN": 0.84}}], "lowest_route_in_any_direction": {"hops_in_a_repeat": 2, "repeat_A": 4.8, "highest_hop": 1, "migration_barrier_eV": {"r²SCAN": 0.84, "PBEsol": 0.78, "RPBE": 0.66}}}], "at_the_interface": [{"defect": "the Cu vacancy", "searched": {"PET-MAD": {"starts": 60, "forms": 32, "paths": 92}, "r²SCAN": {"forms": 9, "paths": 3, "further_tops_looked_at": 4}}, "forms": [{"form": "A", "emptiest_Cu_site_before_it_was_emptied": {"height_A": -2.22, "neighbours_A": {"Al": [2.44, 2.44, 2.44, 2.44, 2.67, 2.67, 2.67, 2.67], "Cu": [2.51]}, "next_atom_beyond_those_A": 3.28, "Voronoi_volume_A3": 13.1}, "nearest_atom_to_that_site_now_A": 2.32, "over_the_lowest_form_eV": {"r²SCAN": 0.0}}, {"form": "B", "emptiest_Cu_site_before_it_was_emptied": {"height_A": -2.22, "neighbours_A": {"Al": [2.44, 2.44, 2.44, 2.44, 2.67, 2.67, 2.67, 2.67], "Cu": [2.51]}, "next_atom_beyond_those_A": 3.28, "Voronoi_volume_A3": 13.1}, "nearest_atom_to_that_site_now_A": 2.33, "host_atoms_well_off_their_sites": 1, "over_the_lowest_form_eV": {"r²SCAN": 0.37}}, {"form": "C", "emptiest_Cu_site_before_it_was_emptied": {"height_A": -2.22, "neighbours_A": {"Al": [2.44, 2.44, 2.44, 2.44, 2.67, 2.67, 2.67, 2.67], "Cu": [2.51]}, "next_atom_beyond_those_A": 3.28, "Voronoi_volume_A3": 13.1}, "nearest_atom_to_that_site_now_A": 2.35, "host_atoms_well_off_their_sites": 1, "over_the_lowest_form_eV": {"r²SCAN": 0.39}}, {"form": "D", "antisites": ["Al on Cu, 2.4 Å from the empty site"], "element_of_the_empty_site": "Al", "emptiest_Al_site_before_it_was_emptied": {"height_A": -1.01, "neighbours_A": {"N": [1.96]}, "next_atom_beyond_those_A": 2.44, "Voronoi_volume_A3": 15.6}, "nearest_atom_to_that_site_now_A": 1.99, "over_the_lowest_form_eV": {"r²SCAN": 0.55}}, {"form": "E", "atoms_between_sites": ["Al", "Al", "Cu"], "element_of_the_empty_site": "Al", "emptiest_Al_site_before_it_was_emptied": {"height_A": -3.63, "neighbours_A": {"Cu": [2.51, 2.51, 2.67, 2.67], "Al": [2.67, 2.76, 2.8, 3.01, 3.01, 3.2, 3.2, 3.2, 3.2]}, "next_atom_beyond_those_A": 3.59, "Voronoi_volume_A3": 16.2}, "nearest_atom_to_that_site_now_A": 1.99, "host_atoms_well_off_their_sites": 1, "over_the_lowest_form_eV": {"r²SCAN": 0.76}}, {"form": "F", "antisites": ["Al on Cu, 4.2 Å from the empty site"], "atoms_between_sites": ["Cu"], "element_of_the_empty_site": "Cu", "emptiest_Cu_site_before_it_was_emptied": {"height_A": -2.22, "neighbours_A": {"Al": [2.44, 2.44, 2.44, 2.44, 2.67, 2.67, 2.67, 2.67], "Cu": [2.51]}, "next_atom_beyond_those_A": 3.28, "Voronoi_volume_A3": 13.1}, "nearest_atom_to_that_site_now_A": 2.15, "host_atoms_well_off_their_sites": 1, "over_the_lowest_form_eV": {"r²SCAN": 0.79}}, {"form": "G", "antisites": ["Al on Cu, 2.7 Å from the empty site"], "element_of_the_empty_site": "Al", "emptiest_Al_site_before_it_was_emptied": {"height_A": -3.63, "neighbours_A": {"Cu": [2.51, 2.51, 2.67, 2.67], "Al": [2.67, 2.76, 2.8, 3.01, 3.01, 3.2, 3.2, 3.2, 3.2]}, "next_atom_beyond_those_A": 3.59, "Voronoi_volume_A3": 16.2}, "nearest_atom_to_that_site_now_A": 2.45, "over_the_lowest_form_eV": {"r²SCAN": 0.86}}, {"form": "H", "antisites": ["Cu on Al, 2.8 Å from the empty site"], "atoms_between_sites": ["Al", "Al"], "element_of_the_empty_site": "Al", "emptiest_Al_site_before_it_was_emptied": {"height_A": -1.01, "neighbours_A": {"N": [1.96]}, "next_atom_beyond_those_A": 2.44, "Voronoi_volume_A3": 15.6}, "nearest_atom_to_that_site_now_A": 1.87, "over_the_lowest_form_eV": {"r²SCAN": 0.91}}], "main_hops": [{"hop": 1, "between_forms": ["A", "D"], "atoms_that_move_A": [["Al", 2.01]], "Al_at_the_top": {"height_A": -1.92, "neighbours_A": {"Al": [2.56, 2.61, 2.64, 2.74], "Cu": [2.83, 3.14], "Ti": [3.06], "N": [3.12]}, "next_atom_beyond_those_A": 3.24, "Voronoi_volume_A3": 19.4}, "top_over_its_two_ends_eV": {"r²SCAN": [0.68, 0.13]}, "top_over_the_lowest_form_eV": {"r²SCAN": 0.68}}, {"hop": 2, "between_forms": ["F", "E"], "atoms_that_move_A": [["Al", 1.51]], "Al_at_the_top": {"height_A": -2.99, "neighbours_A": {"Cu": [2.43, 2.6], "Al": [2.64, 2.81, 2.83, 2.86, 2.88]}, "next_atom_beyond_those_A": 3.22, "Voronoi_volume_A3": 19.2}, "top_over_its_two_ends_eV": {"r²SCAN": [0.03, 0.06]}, "top_over_the_lowest_form_eV": {"r²SCAN": 0.83}}, {"hop": 3, "between_forms": ["F", "D"], "atoms_that_move_A": [["Cu", 2.76]], "Cu_at_the_top": {"height_A": -1.49, "neighbours_A": {"Al": [2.48, 2.49, 2.56, 2.59, 2.84], "N": [2.62], "Ti": [2.83]}, "next_atom_beyond_those_A": 3.21, "Voronoi_volume_A3": 17.4}, "top_over_its_two_ends_eV": {"r²SCAN": [0.41, 0.65]}, "top_over_the_lowest_form_eV": {"r²SCAN": 1.2}}], "lowest_route_along_[010]": {"hops_in_a_repeat": 12, "repeat_A": {"[010]": 6.0, "[-100]": 0.0}, "highest_hop": 3, "migration_barrier_eV": {"r²SCAN": 1.2, "PBEsol": 1.27, "RPBE": 0.97}}, "lowest_route_along_[-100]": {"hops_in_a_repeat": 12, "repeat_A": {"[010]": 0.0, "[-100]": 6.0}, "highest_hop": 3, "migration_barrier_eV": {"r²SCAN": 1.2, "PBEsol": 1.27, "RPBE": 0.97}}}], "result": {"in the perfect crystal": {"migration_barrier_eV": {"r²SCAN": 0.84, "PBEsol": 0.78, "RPBE": 0.66}}, "along [010]": {"migration_barrier_eV": {"r²SCAN": 1.2, "PBEsol": 1.27, "RPBE": 0.97}}, "along [-100]": {"migration_barrier_eV": {"r²SCAN": 1.2, "PBEsol": 1.27, "RPBE": 0.97}}, "segregation_energy_eV_negative_if_bound": {"r²SCAN": 0.06, "PBEsol": 0.04, "RPBE": 0.05}, "easiest_top_over_the_lowest_state_in_the_perfect_crystal_eV": {"r²SCAN": 1.26, "PBEsol": 1.31, "RPBE": 1.02}, "easiest_direction_less_the_perfect_crystal_eV": {"r²SCAN": 0.36, "PBEsol": 0.49, "RPBE": 0.31}, "agreement": "The methods agree on the sign. In r²SCAN, PBEsol and RPBE the migration barrier is higher along the interface. They span 0.18 eV, or 37% of the largest.", "with_the_segregation_energy_counted": {"about": "That difference plus the segregation energy is the change in the activation energy of the flux that this defect carries, while it's dilute and in equilibrium with the perfect crystal. A strongly bound one soon fills its sites, and then gains less. Another defect may carry more.", "easiest_direction_less_the_perfect_crystal_eV": {"r²SCAN": 0.42, "PBEsol": 0.53, "RPBE": 0.36}, "agreement": "The methods agree on the sign. In r²SCAN, PBEsol and RPBE that flux has a higher activation energy along the interface. They span 0.17 eV, or 32% of the largest."}, "log10_rates": {"about": "The common logarithm of (kT/h) exp(−E/kT), per second, with that migration barrier as E. The prefactor is assumed, and entropies and correlation are left out, so it may be off by a few powers of ten. It's for a defect that is already there.", "at_100_C": {"easiest direction": {"r²SCAN": -3.3, "PBEsol": -4.3, "RPBE": -0.2, "spread": 4.1}, "perfect crystal": {"r²SCAN": 1.5, "PBEsol": 2.4, "RPBE": 4.0, "spread": 2.5}}, "at_400_C": {"easiest direction": {"r²SCAN": 4.2, "PBEsol": 3.6, "RPBE": 5.9, "spread": 2.3}, "perfect crystal": {"r²SCAN": 6.9, "PBEsol": 7.3, "RPBE": 8.2, "spread": 1.3}}}}, "structures": {"of": "the Cu vacancy, at the interface, relaxed in r²SCAN", "cell_A": [[6.0007, 6.0007, 0.0], [-6.0007, 6.0007, 0.0], [0.0, 0.0, 23.5933]], "interface_at_z_A": 11.8, "symbols": "Al Al Al Al Ti N Ti N Ti N Ti N Al Al Al Al Ti N Ti N Ti N Ti N Cu Cu Cu Cu Al Al Al Al Al Al Al Al Al Al Al Al Al Al Al Al Al Al Al Al Ti N Ti N Ti N Ti N Ti N Ti N Ti N Ti N Ti N Ti N Ti N Ti N Al Al Al Al Al Al Al Al Al Al Al Al Al Al Al Al Al Al Al Al Ti N Ti N Ti N Ti N Ti N Ti N Ti N Ti N Ti N Ti N Ti N Ti N Cu Cu Cu Cu Cu Cu Cu Cu Cu Cu Cu Cu Cu Cu Cu Cu Cu Cu Cu", "lowest_form_A": [[1.0, 2.01, 22.21], [5.01, 4.0, 22.21], [4.0, 1.0, 22.21], [2.01, 5.01, 22.21], [4.49, 1.49, 19.11], [3.0, 0.0, 19.08], [4.51, 4.49, 19.11], [3.0, 3.0, 19.1], [1.51, 4.51, 19.11], [0.0, 3.0, 19.08], [1.49, 1.51, 19.11], [0.0, 0.0, 19.1], [1.0, 8.01, 22.21], [5.01, 10.0, 22.21], [4.0, 7.0, 22.21], [2.01, 11.01, 22.21], [4.49, 7.49, 19.11], [3.0, 6.0, 19.08], [4.51, 10.49, 19.11], [3.0, 9.0, 19.1], [1.51, 10.51, 19.11], [0.0, 9.0, 19.08], [1.49, 7.51, 19.11], [0.0, 6.0, 19.1], [0.0, 0.0, 21.01], [3.0, 3.0, 21.01], [0.0, 6.0, 21.01], [3.0, 9.0, 21.01], [3.96, 5.05, 1.02], [2.05, 0.96, 1.02], [0.96, 3.96, 1.02], [5.05, 2.04, 1.02], [0.96, 2.03, 3.42], [5.04, 3.97, 3.42], [3.97, 0.96, 3.42], [2.04, 5.04, 3.42], [3.96, 5.03, 5.84], [2.04, 0.96, 5.84], [0.96, 3.96, 5.84], [5.04, 2.04, 5.84], [0.98, 2.06, 8.17], [5.03, 3.94, 8.17], [3.93, 0.97, 8.16], [2.06, 5.02, 8.17], [4.36, 4.48, 10.75], [1.62, 1.52, 10.75], [1.51, 4.37, 10.75], [4.47, 1.63, 10.75], [3.0, 0.03, 12.84], [1.48, 4.51, 12.76], [3.0, 3.0, 12.82], [1.49, 1.49, 12.76], [0.02, 3.0, 12.84], [4.51, 1.49, 12.76], [-0.0, -0.0, 12.82], [4.5, 4.51, 12.76], [1.5, 4.5, 14.88], [-0.0, 3.0, 14.89], [1.5, 1.5, 14.88], [-0.0, 0.0, 14.88], [4.5, 1.5, 14.88], [3.0, -0.0, 14.89], [4.5, 4.5, 14.88], [3.0, 3.0, 14.89], [0.0, 3.0, 17.0], [4.5, 1.5, 17.04], [0.0, 0.0, 17.01], [4.5, 4.5, 17.04], [3.0, 0.0, 17.0], [1.5, 4.5, 17.04], [3.0, 3.0, 17.01], [1.5, 1.5, 17.04], [3.96, 11.04, 1.02], [2.04, 6.96, 1.02], [0.96, 9.96, 1.03], [5.04, 8.04, 1.03], [0.96, 8.03, 3.43], [5.04, 9.97, 3.43], [3.97, 6.96, 3.43], [2.04, 11.04, 3.43], [3.96, 11.05, 5.85], [2.05, 6.94, 5.85], [0.94, 9.96, 5.85], [5.06, 8.05, 5.85], [0.93, 8.04, 8.17], [5.07, 9.96, 8.17], [3.95, 6.92, 8.17], [2.05, 11.07, 8.17], [4.44, 10.54, 10.78], [1.52, 7.47, 10.79], [1.46, 10.46, 10.79], [4.54, 7.54, 10.79], [3.0, 5.98, 12.84], [1.5, 10.5, 12.74], [3.0, 9.0, 12.86], [1.5, 7.5, 12.74], [-0.03, 9.0, 12.84], [4.49, 7.5, 12.74], [-0.0, 6.0, 12.82], [4.49, 10.5, 12.74], [1.5, 10.5, 14.86], [0.0, 9.0, 14.89], [1.5, 7.5, 14.87], [-0.0, 6.0, 14.88], [4.5, 7.5, 14.86], [3.0, 6.0, 14.89], [4.5, 10.5, 14.87], [3.0, 9.0, 14.9], [0.0, 9.0, 17.0], [4.5, 7.5, 17.04], [0.0, 6.0, 17.01], [4.5, 10.5, 17.04], [3.0, 6.0, 17.0], [1.5, 10.5, 17.04], [3.0, 9.0, 17.0], [1.5, 7.5, 17.04], [3.0, 3.0, 23.42], [0.0, 0.0, 23.42], [0.0, 0.0, 2.23], [3.0, 3.0, 2.23], [3.0, 3.0, 4.63], [0.0, 0.0, 4.64], [0.0, -0.0, 7.07], [3.0, 3.0, 7.06], [-0.01, -0.0, 9.6], [3.0, 9.0, 23.43], [0.0, 6.0, 23.42], [0.0, 6.0, 2.23], [3.0, 9.0, 2.24], [3.0, 9.0, 4.66], [0.0, 6.0, 4.64], [0.0, 6.0, 7.07], [3.0, 9.0, 7.08], [2.99, 8.99, 9.58], [-0.01, 6.0, 9.6]], "top_of_the_easiest_route_A": [[1.0, 2.01, 22.21], [5.01, 4.0, 22.21], [4.0, 1.0, 22.21], [2.01, 5.01, 22.21], [4.49, 1.49, 19.11], [3.0, 0.0, 19.08], [4.51, 4.49, 19.11], [3.0, 3.0, 19.1], [1.51, 4.51, 19.11], [0.0, 3.0, 19.08], [1.49, 1.51, 19.11], [0.0, 0.0, 19.1], [1.0, 8.01, 22.21], [5.01, 10.0, 22.21], [4.0, 7.0, 22.21], [2.01, 11.01, 22.21], [4.49, 7.49, 19.11], [3.0, 6.0, 19.08], [4.51, 10.49, 19.11], [3.0, 9.0, 19.1], [1.51, 10.51, 19.11], [0.0, 9.0, 19.08], [1.49, 7.51, 19.11], [0.0, 6.0, 19.1], [0.0, 0.0, 21.01], [3.0, 3.0, 21.01], [0.0, 6.0, 21.01], [3.0, 9.0, 21.01], [3.95, 5.06, 1.01], [2.04, 0.98, 1.02], [0.95, 3.97, 1.01], [5.04, 2.07, 1.01], [0.94, 2.08, 3.42], [5.01, 4.0, 3.44], [3.94, 1.01, 3.42], [2.02, 5.08, 3.41], [3.9, 5.11, 5.83], [2.04, 1.01, 5.85], [0.93, 4.04, 5.85], [4.99, 2.11, 5.83], [0.83, 2.06, 8.14], [5.04, 4.01, 8.13], [3.95, 1.02, 8.18], [1.95, 5.31, 8.12], [4.65, 4.45, 10.83], [1.58, 1.33, 10.78], [2.74, 3.28, 9.61], [4.61, 1.48, 10.75], [3.03, 0.01, 12.84], [1.5, 4.49, 12.8], [2.94, 3.04, 12.8], [1.49, 1.5, 12.73], [0.04, 3.06, 12.82], [4.49, 1.5, 12.75], [-0.02, 0.02, 12.87], [4.5, 4.5, 12.77], [1.5, 4.5, 14.93], [-0.01, 2.99, 14.87], [1.5, 1.49, 14.86], [-0.0, -0.01, 14.9], [4.5, 1.5, 14.87], [3.0, -0.0, 14.89], [4.5, 4.49, 14.87], [3.0, 2.99, 14.88], [0.0, 3.0, 17.0], [4.5, 1.5, 17.03], [-0.0, 0.0, 17.0], [4.5, 4.5, 17.04], [3.0, 0.0, 17.0], [1.5, 4.5, 17.05], [3.0, 3.0, 17.02], [1.5, 1.5, 17.03], [3.95, 11.06, 1.0], [2.04, 6.98, 1.02], [0.95, 9.98, 1.02], [5.04, 8.06, 1.02], [0.95, 8.08, 3.39], [5.02, 10.01, 3.42], [3.94, 7.0, 3.42], [2.03, 11.08, 3.42], [3.94, 11.1, 5.83], [2.01, 7.04, 5.82], [0.94, 9.99, 5.84], [5.03, 8.12, 5.82], [0.9, 8.12, 8.16], [5.08, 10.08, 8.21], [3.97, 7.04, 8.14], [2.07, 11.11, 8.18], [4.41, 10.62, 10.78], [1.5, 7.32, 10.72], [1.46, 10.45, 10.81], [4.5, 7.5, 10.8], [2.94, 5.95, 12.83], [1.5, 10.49, 12.76], [3.01, 8.96, 12.83], [1.5, 7.49, 12.74], [-0.01, 8.94, 12.83], [4.5, 7.49, 12.75], [0.04, 5.94, 12.81], [4.48, 10.48, 12.77], [1.5, 10.49, 14.86], [-0.0, 9.0, 14.89], [1.49, 7.5, 14.87], [-0.0, 6.0, 14.9], [4.5, 7.5, 14.86], [3.0, 6.0, 14.88], [4.48, 10.5, 14.88], [3.0, 8.99, 14.89], [-0.0, 9.0, 17.0], [4.5, 7.5, 17.04], [0.0, 6.0, 17.02], [4.5, 10.5, 17.04], [3.0, 6.0, 17.0], [1.5, 10.5, 17.03], [3.0, 9.0, 17.01], [1.5, 7.5, 17.04], [3.0, 3.01, 23.42], [-0.0, 0.01, 23.42], [-0.01, 0.02, 2.23], [2.99, 3.03, 2.23], [2.96, 3.05, 4.65], [-0.02, 0.04, 4.63], [-0.02, 0.03, 7.04], [2.94, 3.09, 7.12], [-0.02, 0.01, 9.56], [3.0, 9.01, 23.42], [-0.0, 6.01, 23.42], [-0.02, 6.03, 2.22], [3.0, 9.03, 2.22], [2.98, 9.05, 4.64], [-0.02, 6.06, 4.61], [-0.06, 6.1, 7.02], [3.0, 9.08, 7.07], [2.96, 9.0, 9.59], [0.83, 4.88, 10.31]]}, "run_times": ["search for forms and paths on the learned potential PET-MAD (135 atoms): 806 s on 16 vCPUs (Intel Xeon).", "r²SCAN relaxations of forms, paths and saddles in the DFT code, 15 runs (95 to 135 atoms): 302 to 1,614 s each on 8 vCPUs (AMD EPYC, Intel Xeon).", "search for forms and paths on the learned potential PET-MAD, 6 runs (95 to 135 atoms): 2 to 1,118 s each on 8 vCPUs (AMD EPYC).", "r²SCAN single point, with a search for lower electronic states, in the DFT code, 12 runs (135 to 136 atoms): 33 to 39 s each on one H200.", "PBEsol stresses of the perfect crystal, for its lattice, in the DFT code (6 atoms): 51 s on 16 vCPUs (AMD EPYC).", "PBEsol single point, with a search for lower electronic states, in the DFT code, 3 runs (135 to 136 atoms): 19 to 20 s each on one H200.", "RPBE stresses of the perfect crystal, for its lattice, in the DFT code (6 atoms): 49 s on 16 vCPUs (AMD EPYC).", "RPBE single point, with a search for lower electronic states, in the DFT code, 3 runs (135 to 136 atoms): 19 to 23 s each on one H200.", "r²SCAN single point, with a search for lower electronic states, in the DFT code, 8 runs (95 to 96 atoms): 289 to 665 s each on 8 vCPUs (AMD EPYC).", "PBEsol single point, with a search for lower electronic states, in the DFT code, 3 runs (95 to 96 atoms): 228 to 245 s each on 8 vCPUs (AMD EPYC).", "RPBE single point, with a search for lower electronic states, in the DFT code, 3 runs (95 to 96 atoms): 230 to 287 s each on 8 vCPUs (AMD EPYC, Intel Xeon)."]}